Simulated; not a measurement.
{"series": "Selective deposition: each precursor on a layer of EtI [iodoethane] on bare Ru(0001)", "what_changes": "the precursor", "about": "These values are gathered from the members' own records, and the series may have further members that aren't given here. A pair of members is compared in the methods that have both. The methods disagree on it if two put it in opposite orders, each by more than any stated margin, and it's otherwise too close to tell if one is within that margin. Signs are counted likewise. A percentage is null where the mean size is within the margin. Agreement between methods doesn't show that they're right.", "quantities": [{"quantity": "the whole precursor's adsorption energy on the full layer, in eV", "methods_and_checks": ["Plane-wave PAW DFT on slabs in the DFT code. Learned potentials proposed the structures, r²SCAN+rVV10 converged them, and any other method is a single point on those. Energies have no zero-point terms. Each member has the fastest of its searched reactions, by transition-state theory at 250 °C and 10 Pa, so the sort can change along the series. A product can fall back until its by-product leaves, or until a further step uses it up, which is assumed to take a second. An H atom that splits off an arriving molecule on a metal is assumed not to return. The layer is one packing in a small periodic cell, on an ideal slab, and a missing molecule repeats in every cell. A real layer has a range of gaps, and boundaries and dirt, and can spread aside to make room. A co-reactant can also change it, as by hydrolysing a silane's remaining ligands. So these numbers don't say whether a real film grows. No barrier in a layer has been checked against a measurement. Forty cases on layers were searched again, from another seed and with twice the effort. In r²SCAN+rVV10, 76 bound states moved by 0.06 eV on average (5% of the binding), and three were lower by 0.2 to 0.9 eV. 126 reactions' tops moved by 0.15 eV (13% of their mean distance from the gas's level): 12 were lower by 0.2 to 1.3 eV, and 14 higher by 0.2 to 1.0. So the fastest rate at 250 °C moved over a hundredfold on 17 of 75 faces. Both searches share their potentials and their rules for sites, and can miss the same path. These are calculated steps on ideal slabs, and no forecast of whether or where a film grows, even where the methods agree. A rule that we built on such steps called 22 of 50 published cases of selective deposition rightly (44%), where always saying “no selectivity” gets 25."], "members": [{"member": "Hf(NMe₂)₄ [tetrakis(dimethylamido)hafnium]", "r²SCAN+rVV10": -1.01, "rev-vdW-DF2": -0.81, "optB88-vdW": -1.08}, {"member": "HfCl₄ [hafnium tetrachloride]", "r²SCAN+rVV10": -0.58, "rev-vdW-DF2": -0.33, "optB88-vdW": -0.42}, {"member": "HfCp(NMe₂)₃ [(cyclopentadienyl)tris(dimethylamido)hafnium]", "r²SCAN+rVV10": -0.94, "rev-vdW-DF2": -0.75, "optB88-vdW": -1.0}, {"member": "Ru(EtCp)₂ [bis(ethylcyclopentadienyl)ruthenium]", "r²SCAN+rVV10": -0.98, "rev-vdW-DF2": -0.8, "optB88-vdW": -1.05}, {"member": "Ru(tmm)(CO)₃ [tricarbonyl(trimethylenemethane)ruthenium]", "r²SCAN+rVV10": -0.68, "rev-vdW-DF2": -0.54, "optB88-vdW": -0.72}, {"member": "RuO₄ [ruthenium tetroxide]", "r²SCAN+rVV10": -3.36, "rev-vdW-DF2": -2.93, "optB88-vdW": -3.17}], "agreement": {"margin": 0.1, "all methods": {"on_each_member's_sign": {"agree": 6, "disagree": 0}, "on_each_pair's_order": {"agree": 11, "disagree": 0, "too_close_to_tell": 4}}, "rev-vdW-DF2 against r²SCAN+rVV10": {"on_each_member's_sign": {"agree": 6, "disagree": 0}, "on_each_pair's_order": {"agree": 11, "disagree": 0, "too_close_to_tell": 4}, "mean_difference": 0.232, "mean_absolute_difference_as_percent_of_the_mean_size": 18.4, "mean_absolute_difference_in_changes_between_members_as_percent_of_their_mean_size": 11.2}, "optB88-vdW against r²SCAN+rVV10": {"on_each_member's_sign": {"agree": 6, "disagree": 0}, "on_each_pair's_order": {"agree": 11, "disagree": 0, "too_close_to_tell": 4}, "mean_difference": 0.0183, "mean_absolute_difference_as_percent_of_the_mean_size": 7.8, "mean_absolute_difference_in_changes_between_members_as_percent_of_their_mean_size": 13.5}}}, {"quantity": "the energy of the fastest reaction's top on the full layer, from the reactants, in eV", "methods_and_checks": ["Plane-wave PAW DFT on slabs in the DFT code. Learned potentials proposed the structures, r²SCAN+rVV10 converged them, and any other method is a single point on those. Energies have no zero-point terms. Each member has the fastest of its searched reactions, by transition-state theory at 250 °C and 10 Pa, so the sort can change along the series. A product can fall back until its by-product leaves, or until a further step uses it up, which is assumed to take a second. An H atom that splits off an arriving molecule on a metal is assumed not to return. The layer is one packing in a small periodic cell, on an ideal slab, and a missing molecule repeats in every cell. A real layer has a range of gaps, and boundaries and dirt, and can spread aside to make room. A co-reactant can also change it, as by hydrolysing a silane's remaining ligands. So these numbers don't say whether a real film grows. No barrier in a layer has been checked against a measurement. Forty cases on layers were searched again, from another seed and with twice the effort. In r²SCAN+rVV10, 76 bound states moved by 0.06 eV on average (5% of the binding), and three were lower by 0.2 to 0.9 eV. 126 reactions' tops moved by 0.15 eV (13% of their mean distance from the gas's level): 12 were lower by 0.2 to 1.3 eV, and 14 higher by 0.2 to 1.0. So the fastest rate at 250 °C moved over a hundredfold on 17 of 75 faces. Both searches share their potentials and their rules for sites, and can miss the same path. These are calculated steps on ideal slabs, and no forecast of whether or where a film grows, even where the methods agree. A rule that we built on such steps called 22 of 50 published cases of selective deposition rightly (44%), where always saying “no selectivity” gets 25."], "members": [{"member": "Hf(NMe₂)₄ [tetrakis(dimethylamido)hafnium]", "note": "Hf(NMe₂)₄ → C₈H₂₃HfN₄* + H*, by C–H scission.", "r²SCAN+rVV10": -0.2, "rev-vdW-DF2": 0.02, "optB88-vdW": -0.22}, {"member": "HfCl₄ [hafnium tetrachloride]", "note": "[I]* + HfCl₄ → Cl* + [I]HfCl₃, where the inhibitor's group is in square brackets. It rises to its products."}, {"member": "HfCp(NMe₂)₃ [(cyclopentadienyl)tris(dimethylamido)hafnium]", "note": "HfCp(NMe₂)₃ → C₁₁H₂₂HfN₃* + H*, by C–H scission. Its product has a HfC₁₁H₂₂N₃ with no bond to the face or the layer. Whether that would stay wasn't calculated.", "r²SCAN+rVV10": -0.11, "rev-vdW-DF2": 0.08, "optB88-vdW": -0.14}, {"member": "Ru(EtCp)₂ [bis(ethylcyclopentadienyl)ruthenium]", "note": "Ru(EtCp)₂ → C₁₄H₁₇Ru* + H*, by C–H scission. Somewhere on its path inhibitors have moved across the face, with no barrier calculated for that.", "r²SCAN+rVV10": 0.38, "rev-vdW-DF2": 0.6, "optB88-vdW": 0.5}, {"member": "Ru(tmm)(CO)₃ [tricarbonyl(trimethylenemethane)ruthenium]", "note": "Ru(tmm)(CO)₃ → C₇H₅O₃Ru* + H*, by C–H scission.", "r²SCAN+rVV10": 0.64, "rev-vdW-DF2": 0.79, "optB88-vdW": 0.75}, {"member": "RuO₄ [ruthenium tetroxide]", "note": "RuO₄ → RuO₃* + O*. Its top is a constrained structure, and no saddle. Somewhere on its path inhibitors have moved across the face, with no barrier calculated for that.", "r²SCAN+rVV10": -3.86, "rev-vdW-DF2": -3.37, "optB88-vdW": -3.63}], "agreement": {"margin": 0.1, "all methods": {"on_each_member's_sign": {"agree": 3, "disagree": 0, "too_close_to_tell": 2}, "on_each_pair's_order": {"agree": 9, "disagree": 0, "too_close_to_tell": 1}}, "rev-vdW-DF2 against r²SCAN+rVV10": {"on_each_member's_sign": {"agree": 3, "disagree": 0, "too_close_to_tell": 2}, "on_each_pair's_order": {"agree": 9, "disagree": 0, "too_close_to_tell": 1}, "mean_difference": 0.254, "mean_absolute_difference_as_percent_of_the_mean_size": 24.5, "mean_absolute_difference_in_changes_between_members_as_percent_of_their_mean_size": 7.4}, "optB88-vdW against r²SCAN+rVV10": {"on_each_member's_sign": {"agree": 5, "disagree": 0}, "on_each_pair's_order": {"agree": 9, "disagree": 0, "too_close_to_tell": 1}, "mean_difference": 0.082, "mean_absolute_difference_as_percent_of_the_mean_size": 9.8, "mean_absolute_difference_in_changes_between_members_as_percent_of_their_mean_size": 6.9}}}, {"quantity": "the whole precursor's adsorption energy on the layer with one molecule missing, in eV", "methods_and_checks": ["Plane-wave PAW DFT on slabs in the DFT code. Learned potentials proposed the structures, r²SCAN+rVV10 converged them, and any other method is a single point on those. Energies have no zero-point terms. Each member has the fastest of its searched reactions, by transition-state theory at 250 °C and 10 Pa, so the sort can change along the series. A product can fall back until its by-product leaves, or until a further step uses it up, which is assumed to take a second. An H atom that splits off an arriving molecule on a metal is assumed not to return. The layer is one packing in a small periodic cell, on an ideal slab, and a missing molecule repeats in every cell. A real layer has a range of gaps, and boundaries and dirt, and can spread aside to make room. A co-reactant can also change it, as by hydrolysing a silane's remaining ligands. So these numbers don't say whether a real film grows. No barrier in a layer has been checked against a measurement. Forty cases on layers were searched again, from another seed and with twice the effort. In r²SCAN+rVV10, 76 bound states moved by 0.06 eV on average (5% of the binding), and three were lower by 0.2 to 0.9 eV. 126 reactions' tops moved by 0.15 eV (13% of their mean distance from the gas's level): 12 were lower by 0.2 to 1.3 eV, and 14 higher by 0.2 to 1.0. So the fastest rate at 250 °C moved over a hundredfold on 17 of 75 faces. Both searches share their potentials and their rules for sites, and can miss the same path. These are calculated steps on ideal slabs, and no forecast of whether or where a film grows, even where the methods agree. A rule that we built on such steps called 22 of 50 published cases of selective deposition rightly (44%), where always saying “no selectivity” gets 25."], "members": [{"member": "Hf(NMe₂)₄ [tetrakis(dimethylamido)hafnium]", "r²SCAN+rVV10": -1.28, "rev-vdW-DF2": -0.69, "optB88-vdW": -0.82}, {"member": "HfCl₄ [hafnium tetrachloride]", "r²SCAN+rVV10": -2.79, "rev-vdW-DF2": -2.29, "optB88-vdW": -2.3}, {"member": "HfCp(NMe₂)₃ [(cyclopentadienyl)tris(dimethylamido)hafnium]", "r²SCAN+rVV10": -2.15, "rev-vdW-DF2": -1.77, "optB88-vdW": -1.79}, {"member": "Ru(EtCp)₂ [bis(ethylcyclopentadienyl)ruthenium]", "r²SCAN+rVV10": -1.35, "rev-vdW-DF2": -0.99, "optB88-vdW": -1.11}, {"member": "Ru(tmm)(CO)₃ [tricarbonyl(trimethylenemethane)ruthenium]", "r²SCAN+rVV10": -3.47, "rev-vdW-DF2": -2.89, "optB88-vdW": -2.72}, {"member": "RuO₄ [ruthenium tetroxide]", "r²SCAN+rVV10": -4.65, "rev-vdW-DF2": -4.07, "optB88-vdW": -4.21}], "agreement": {"margin": 0.1, "all methods": {"on_each_member's_sign": {"agree": 6, "disagree": 0}, "on_each_pair's_order": {"agree": 14, "disagree": 0, "too_close_to_tell": 1}}, "rev-vdW-DF2 against r²SCAN+rVV10": {"on_each_member's_sign": {"agree": 6, "disagree": 0}, "on_each_pair's_order": {"agree": 14, "disagree": 0, "too_close_to_tell": 1}, "mean_difference": 0.498, "mean_absolute_difference_as_percent_of_the_mean_size": 19.1, "mean_absolute_difference_in_changes_between_members_as_percent_of_their_mean_size": 7.7}, "optB88-vdW against r²SCAN+rVV10": {"on_each_member's_sign": {"agree": 6, "disagree": 0}, "on_each_pair's_order": {"agree": 14, "disagree": 0, "too_close_to_tell": 1}, "mean_difference": 0.457, "mean_absolute_difference_as_percent_of_the_mean_size": 17.5, "mean_absolute_difference_in_changes_between_members_as_percent_of_their_mean_size": 12.4}}}, {"quantity": "the energy of the fastest reaction's top on the layer with one molecule missing, from the reactants, in eV", "methods_and_checks": ["Plane-wave PAW DFT on slabs in the DFT code. Learned potentials proposed the structures, r²SCAN+rVV10 converged them, and any other method is a single point on those. Energies have no zero-point terms. Each member has the fastest of its searched reactions, by transition-state theory at 250 °C and 10 Pa, so the sort can change along the series. A product can fall back until its by-product leaves, or until a further step uses it up, which is assumed to take a second. An H atom that splits off an arriving molecule on a metal is assumed not to return. The layer is one packing in a small periodic cell, on an ideal slab, and a missing molecule repeats in every cell. A real layer has a range of gaps, and boundaries and dirt, and can spread aside to make room. A co-reactant can also change it, as by hydrolysing a silane's remaining ligands. So these numbers don't say whether a real film grows. No barrier in a layer has been checked against a measurement. Forty cases on layers were searched again, from another seed and with twice the effort. In r²SCAN+rVV10, 76 bound states moved by 0.06 eV on average (5% of the binding), and three were lower by 0.2 to 0.9 eV. 126 reactions' tops moved by 0.15 eV (13% of their mean distance from the gas's level): 12 were lower by 0.2 to 1.3 eV, and 14 higher by 0.2 to 1.0. So the fastest rate at 250 °C moved over a hundredfold on 17 of 75 faces. Both searches share their potentials and their rules for sites, and can miss the same path. These are calculated steps on ideal slabs, and no forecast of whether or where a film grows, even where the methods agree. A rule that we built on such steps called 22 of 50 published cases of selective deposition rightly (44%), where always saying “no selectivity” gets 25."], "members": [{"member": "Hf(NMe₂)₄ [tetrakis(dimethylamido)hafnium]", "note": "Hf(NMe₂)₄ → C₈H₂₃HfN₄* + H*, by C–H scission. Somewhere on its path inhibitors have moved across the face, with no barrier calculated for that.", "r²SCAN+rVV10": -0.72, "rev-vdW-DF2": -0.43, "optB88-vdW": -0.57}, {"member": "HfCl₄ [hafnium tetrachloride]", "note": "HfCl₄ → HfCl₃* + Cl*. Its top is a constrained structure, and no saddle.", "r²SCAN+rVV10": -2.25, "rev-vdW-DF2": -1.87, "optB88-vdW": -1.85}, {"member": "HfCp(NMe₂)₃ [(cyclopentadienyl)tris(dimethylamido)hafnium]", "note": "HfCp(NMe₂)₃ → C₁₁H₂₂HfN₃* + H*, by C–H scission.", "r²SCAN+rVV10": -1.19, "rev-vdW-DF2": -0.81, "optB88-vdW": -0.9}, {"member": "Ru(EtCp)₂ [bis(ethylcyclopentadienyl)ruthenium]", "note": "Ru(EtCp)₂ → C₁₄H₁₇Ru* + H*, by C–H scission.", "r²SCAN+rVV10": -1.12, "rev-vdW-DF2": -0.74, "optB88-vdW": -0.83}, {"member": "Ru(tmm)(CO)₃ [tricarbonyl(trimethylenemethane)ruthenium]", "note": "Ru(tmm)(CO)₃ → Ru(tmm)(CO)₂* + CO*. Its top is a constrained structure, and no saddle. Somewhere on its path inhibitors have moved across the face, with no barrier calculated for that.", "r²SCAN+rVV10": -3.11, "rev-vdW-DF2": -2.53, "optB88-vdW": -2.4}, {"member": "RuO₄ [ruthenium tetroxide]", "note": "RuO₄ → its products* (Ru–O parted). It's taken to have no barrier, which DFT didn't test."}], "agreement": {"margin": 0.1, "all methods": {"on_each_member's_sign": {"agree": 5, "disagree": 0}, "on_each_pair's_order": {"agree": 9, "disagree": 0, "too_close_to_tell": 1}}, "rev-vdW-DF2 against r²SCAN+rVV10": {"on_each_member's_sign": {"agree": 5, "disagree": 0}, "on_each_pair's_order": {"agree": 9, "disagree": 0, "too_close_to_tell": 1}, "mean_difference": 0.402, "mean_absolute_difference_as_percent_of_the_mean_size": 24.0, "mean_absolute_difference_in_changes_between_members_as_percent_of_their_mean_size": 9.8}, "optB88-vdW against r²SCAN+rVV10": {"on_each_member's_sign": {"agree": 5, "disagree": 0}, "on_each_pair's_order": {"agree": 9, "disagree": 0, "too_close_to_tell": 1}, "mean_difference": 0.368, "mean_absolute_difference_as_percent_of_the_mean_size": 21.9, "mean_absolute_difference_in_changes_between_members_as_percent_of_their_mean_size": 20.8}}}]}